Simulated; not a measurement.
{"series": "Adsorption of WF6 on hydroxylated Al₂O₃, beyond DFT", "what_changes": "its form and face", "about": "These values are gathered from the members' own records, and the series may have further members that aren't given here. A pair of members is compared in the methods that have both. The methods disagree on it if two put it in opposite orders, each by more than any stated margin, and it's otherwise too close to tell if one is within that margin. Signs are counted likewise. A percentage is null where the mean size is within the margin. Agreement between methods doesn't show that they're right.", "quantities": [{"quantity": "adsorption energy, in eV", "methods_and_checks": ["Plane-wave PAW DFT, with one adsorbate in a periodic slab's cell. A learned potential proposed the poses, r²SCAN+rVV10 relaxed the best, and the other functionals took its lowest structure, which they relaxed again on metals and left as it was elsewhere, so another form may be lower in them. Each value is for the lowest structure found in which the adsorbate stays whole, counted from the clean slab and the free adsorbate, and is negative for binding. A member that reacted in every start, or in effect in its lowest structure, is missing. Reactions weren't searched for and no barrier was calculated, so a member with no remark on a lower product may be only metastable too. Members can also differ in their cell, as each one's coverage shows, and unlike surfaces in their slab's thickness and in how fully they're ended. The methods beyond DFT are single points on r²SCAN+rVV10's structures. The RPA takes the whole slab and PBEsol's orbitals, and rSE adds renormalised single excitations. A CCSD(T)-corrected value is RPA+rSE's on the slab, or failing that r²SCAN+rVV10's, plus CCSD(T)'s difference from it on a capped cluster."], "members": [{"member": "hydroxylated α-Al₂O₃(0001), with 15.3 bridging OH per nm²", "note": "0.7 per nm²; W bonded to the surface's O at 1.83 Å, hydrogen-bonded, with 1 O–H bond of the slab opened; in r²SCAN+rVV10 its class is unchecked against measurements; in RPA+rSE its class is unchecked against measurements", "RPA+rSE": -1.22, "RPA": -1.13, "r²SCAN+rVV10": -1.43, "rev-vdW-DF2": -1.19, "RPBE-D3": -0.93, "HSE06-D3": -1.39, "ωB97M-V": -1.35}, {"member": "amorphous Al₂O₃ with 7.2 OH per nm²", "note": "0.9 per nm²; W bonded to the surface's O at 1.77 Å, hydrogen-bonded, with 1 Al–O and 2 O–H bonds of the slab opened, reaching below the outermost atoms; counted from a metastable form of the clean slab; in r²SCAN+rVV10 its class is unchecked against measurements; in RPA+rSE its class is unchecked against measurements", "RPA+rSE": -1.67, "RPA": -1.68, "r²SCAN+rVV10": -1.97, "rev-vdW-DF2": -1.42, "RPBE-D3": -1.11, "HSE06-D3": -1.86, "ωB97M-V": -2.02}], "agreement": {"margin": 0.05, "all methods": {"on_each_member's_sign": {"agree": 2, "disagree": 0}, "on_each_pair's_order": {"agree": 1, "disagree": 0}}, "RPA against RPA+rSE": {"on_each_member's_sign": {"agree": 2, "disagree": 0}, "on_each_pair's_order": {"agree": 1, "disagree": 0}, "mean_difference": 0.04, "mean_absolute_difference_as_percent_of_the_mean_size": 3.5, "mean_absolute_difference_in_changes_between_members_as_percent_of_their_mean_size": 22.2}, "r²SCAN+rVV10 against RPA+rSE": {"on_each_member's_sign": {"agree": 2, "disagree": 0}, "on_each_pair's_order": {"agree": 1, "disagree": 0}, "mean_difference": -0.255, "mean_absolute_difference_as_percent_of_the_mean_size": 17.6, "mean_absolute_difference_in_changes_between_members_as_percent_of_their_mean_size": 20.0}, "rev-vdW-DF2 against RPA+rSE": {"on_each_member's_sign": {"agree": 2, "disagree": 0}, "on_each_pair's_order": {"agree": 1, "disagree": 0}, "mean_difference": 0.14, "mean_absolute_difference_as_percent_of_the_mean_size": 9.7, "mean_absolute_difference_in_changes_between_members_as_percent_of_their_mean_size": 48.9}, "RPBE-D3 against RPA+rSE": {"on_each_member's_sign": {"agree": 2, "disagree": 0}, "on_each_pair's_order": {"agree": 1, "disagree": 0}, "mean_difference": 0.425, "mean_absolute_difference_as_percent_of_the_mean_size": 29.4, "mean_absolute_difference_in_changes_between_members_as_percent_of_their_mean_size": 60.0}, "HSE06-D3 against RPA+rSE": {"on_each_member's_sign": {"agree": 2, "disagree": 0}, "on_each_pair's_order": {"agree": 1, "disagree": 0}, "mean_difference": -0.18, "mean_absolute_difference_as_percent_of_the_mean_size": 12.5, "mean_absolute_difference_in_changes_between_members_as_percent_of_their_mean_size": 4.4}, "ωB97M-V against RPA+rSE": {"on_each_member's_sign": {"agree": 2, "disagree": 0}, "on_each_pair's_order": {"agree": 1, "disagree": 0}, "mean_difference": -0.24, "mean_absolute_difference_as_percent_of_the_mean_size": 16.6, "mean_absolute_difference_in_changes_between_members_as_percent_of_their_mean_size": 48.9}}}]}